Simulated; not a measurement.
{"series": "Core-level shifts of the host's atoms around an interstitial guest next to an interstitial H in α-Al₂O₃", "what_changes": "the guest and the charge, and with them at times the shape or the kind of site", "about": "These values are gathered from the members' own records, and the series may have further members that aren't given here. A pair of members is compared in the methods that have both. The methods disagree on it if two put it in opposite orders, each by more than any stated margin, and it's otherwise too close to tell if one is within that margin. Signs are counted likewise. A percentage is null where the mean size is within the margin. Agreement between methods doesn't show that they're right.", "quantities": [{"quantity": "the O 1s shift of any O that is bonded to H, or else of the defect's own O, or else of the one whose bonds it changes most, or if our count of bonds finds none, of the one within 5.5 Å that has the largest initial-state shift, against its own site in the perfect crystal (or, if it's on none, the mean of the sites), in eV", "methods_and_checks": ["Each is a ΔSCF shift in VASP, with a whole core hole, on r²SCAN's structure in a cell of 190 sites, and is positive for a higher binding energy. A small v is a vacancy. This method missed its lab check: r²SCAN's shifts of hosts' atoms were a mean 56% off those measured for the same bonds at surfaces, at interfaces and in films, mostly too large at charged defects and too small at neutral ones, and its shifts of guests were 89% off. That of Si–H in silicon had the wrong sign, and no metal's line was checked."], "members": [{"member": "H_i–H_i(+2)", "note": "The O is on or near a site of its own, 1.0 Å from the nearest part of the defect, and has 1 H at 0.99 Å and 3 Al at 1.90 to 2.03 Å.", "r²SCAN": 2.48, "HSE06": 2.48, "PBEsol": 2.33}, {"member": "H_i–H_i(0)", "note": "The O is on or near a site of its own, 1.8 Å from the nearest part of the defect, and has 4 Al at 1.87 to 2.01 Å. It was chosen for its initial-state shift.", "r²SCAN": -0.07, "HSE06": -0.06, "PBEsol": -0.06}], "agreement": {"margin": 0.1, "all methods": {"on_each_member's_sign": {"agree": 1, "disagree": 0, "too_close_to_tell": 1}, "on_each_pair's_order": {"agree": 1, "disagree": 0}}, "HSE06 against r²SCAN": {"on_each_member's_sign": {"agree": 1, "disagree": 0, "too_close_to_tell": 1}, "on_each_pair's_order": {"agree": 1, "disagree": 0}, "mean_difference": 0.005, "mean_absolute_difference_as_percent_of_the_mean_size": 0.4, "mean_absolute_difference_in_changes_between_members_as_percent_of_their_mean_size": 0.4}, "PBEsol against r²SCAN": {"on_each_member's_sign": {"agree": 1, "disagree": 0, "too_close_to_tell": 1}, "on_each_pair's_order": {"agree": 1, "disagree": 0}, "mean_difference": -0.07, "mean_absolute_difference_as_percent_of_the_mean_size": 6.3, "mean_absolute_difference_in_changes_between_members_as_percent_of_their_mean_size": 6.3}}}, {"quantity": "the Al 2p shift of the defect's own Al, or else of the one whose bonds it changes most, or if our count of bonds finds none, of the one within 5.5 Å that has the largest initial-state shift, against its own site in the perfect crystal (or, if it's on none, the mean of the sites), in eV", "methods_and_checks": ["Each is a ΔSCF shift in VASP, with a whole core hole, on r²SCAN's structure in a cell of 190 sites, and is positive for a higher binding energy. A small v is a vacancy. This method missed its lab check: r²SCAN's shifts of hosts' atoms were a mean 56% off those measured for the same bonds at surfaces, at interfaces and in films, mostly too large at charged defects and too small at neutral ones, and its shifts of guests were 89% off. That of Si–H in silicon had the wrong sign, and no metal's line was checked. In our tests on a few gas molecules, the frozen core of this PAW file for Al put two Al 2p shifts a mean 0.15 eV (12%) off all-electron ΔSCF's in PySCF."], "members": [{"member": "H_i–H_i(+2)", "note": "The Al is on or near a site of its own, 4.0 Å from the nearest part of the defect, and has 6 O at 1.81 to 2.21 Å.", "r²SCAN": 0.82, "HSE06": 0.83, "PBEsol": 0.81}, {"member": "H_i–H_i(0)", "note": "The Al is on or near a site of its own, 2.0 Å from the nearest part of the defect, and has 6 O at 1.90 to 1.96 Å. It was chosen for its initial-state shift.", "r²SCAN": 0.27, "HSE06": 0.27, "PBEsol": 0.22}], "agreement": {"margin": 0.1, "all methods": {"on_each_member's_sign": {"agree": 2, "disagree": 0}, "on_each_pair's_order": {"agree": 1, "disagree": 0}}, "HSE06 against r²SCAN": {"on_each_member's_sign": {"agree": 2, "disagree": 0}, "on_each_pair's_order": {"agree": 1, "disagree": 0}, "mean_difference": 0.005, "mean_absolute_difference_as_percent_of_the_mean_size": 0.9, "mean_absolute_difference_in_changes_between_members_as_percent_of_their_mean_size": 1.8}, "PBEsol against r²SCAN": {"on_each_member's_sign": {"agree": 2, "disagree": 0}, "on_each_pair's_order": {"agree": 1, "disagree": 0}, "mean_difference": -0.03, "mean_absolute_difference_as_percent_of_the_mean_size": 5.5, "mean_absolute_difference_in_changes_between_members_as_percent_of_their_mean_size": 7.3}}}]}